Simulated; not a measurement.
{"material": "Pm-3m ZrRu(110) on Cmc2₁ Si₂N₂O(010)", "family": "metals on semiconductors and insulators", "design": {"substrate": "Si2N2O", "film": "ZrRu", "fit": 1}, "method": "One abrupt interface between two stoichiometric slabs in vacuum, at 0 K, with the film strained to the substrate. Indices are on the axes of each space group's standard setting. Each crystal was relaxed beforehand in r²SCAN+rVV10 in VASP. The learned potential PET-MAD ranked its faces and endings, and with D3 chose the arrangement, and but for magnetic metals and some other magnets set the film's thinning and inner displacements and each slab's far face, which DFT holds as they are. r²SCAN+rVV10 in our DFT code (PAW, 480 eV, dipole correction) relaxed up to 6 Å on each side of the interface, and the same atoms of each slab alone, for up to three pairs of endings. The values are those of the pair with the highest work of separation less the cost of its two cuts, which is the potential's less what the bare slabs gain in DFT. Band edges are those of the unstrained bulk crystals in HSE06, plus any spin–orbit shift from r²SCAN in VASP, lined up by the atoms' potentials in each slab's middle, and followed to the interface along any field there.", "check_against_measurements": {"summary": "The barriers were compared with published measurements on 249 pairs, whatever face was measured and with a pair's two barriers related by its measured gap, and were 0.45 eV off for electrons and 0.53 for holes (root mean square), with the largest misses on wide gaps. Their differences between two substrates under one metal beat predicting none, though for electrons only narrowly without the gaps of over 5 eV, but those between two metals on one substrate didn't: they were 0.44 eV off against 0.38, though 70% of those measured at 0.2 eV or more had the right sign. The works were compared with those of 62 pairs, mostly from liquid drops on ceramics or glass and then raised by 28% (the median by which the solid metals' calculated surface energies exceed their liquids' measured surface tensions), and were 0.76 J/m² too high on average, most of all on nitrides, SiC and diamond, and their differences were worse than predicting none (1.04 against 0.54 J/m²). The dipole is unchecked. Where two metals' barriers were calculated to differ by 0.65 eV or more, the measured difference was typically a third of that, so a ranking of metals is the calculation's, and may not hold in real contacts. The 25 electron barriers that were calculated at 0.6 eV or less, with 1.5 eV or more for holes, were 0.5 eV too low on average. About a fifth of the library was added after this comparison: most of its magnets, ordered alloys and semimetals, every crystal of over 24 atoms, and those with Pr, Nd or a noble gas. Eleven electron barriers with those metals, seven of them Cr's, were then 0.77 eV off, or 0.43 without Cr on BN, which was 2.2 eV too low. Three more were stopped unfinished.", "properties": {"electron barrier": {"bar": "missed, with an error in a change of substrate of 0.63 eV, against a bar of 0.40 and 1.31 for predicting no change", "least_change_taken_as_resolved": "0.65 eV"}, "hole barrier": {"bar": "missed, with an error in a change of substrate of 0.80 eV, against a bar of 0.40 and 1.71 for predicting no change", "least_change_taken_as_resolved": "0.8 eV"}}, "failed": {"a barrier's change between two metals on one substrate": "an error of 0.44 eV, against a bar of 0.40 and 0.38 for predicting no change", "work of separation": "an error in a change of 1.04 J/m², against a bar of 0.45 and 0.54 for predicting no change"}}, "known_limit": "Against measurements of liquid metals on crystals with a gap, this method's works of separation did worse than predicting no change. They are those of ideal, clean faces, and can be many times the measured ones, above all on diamond, SiC and nitrides.", "warnings": ["Nothing tests how far the two crystals would react in time, or whether this interface could be grown. Other faces, endings or oxygen contents can give very different values."], "substrate": {"formula": "Si2N2O", "space_group": "Cmc2_1", "lattice_lengths_A": [8.874, 5.489, 4.849], "face": "(010)", "cells_in_the_ending": 1, "outer_planes_before_relaxing": "Si₂N₂, O at 0.5 Å, O at 0.9 Å, Si₂N₂ at 1.3 Å", "on_the_relaxed_bare_face": "each element's outermost atom lies at a depth of 0.0 Å for N, 0.0 Å for O and 0.4 Å for Si", "hse06_gap_eV": 6.65, "r2scan_rvv10_gap_without_spin_orbit_coupling_eV": 5.54, "spin_orbit_coupling_included": false, "bare_ionisation_energy_eV": 7.92, "bare_electron_affinity_eV": 1.27}, "film": {"formula": "ZrRu", "space_group": "Pm-3m", "lattice_lengths_A": [3.254, 3.254, 3.254], "face": "(110)", "cells_in_the_ending": 1, "outer_planes_before_relaxing": "ZrRu, ZrRu at 2.3 Å", "on_the_relaxed_bare_face": "each element's outermost atom lies at a depth of 0.0 Å for Zr and 0.3 Å for Ru", "note": "The lattice lengths are the unstrained crystal's, and the bare levels the strained film's.", "bare_work_function_eV": 4.39}, "fit": "6 cells of ZrRu(110) on 2 of Si₂N₂O(010), with [1-10] along [100], in 86.1 Å² and 200 atoms; the film is strained by −0.7% and −3.6% in the plane and +2.5% along its normal", "values": {"electron_barrier_eV": 3.27, "hole_barrier_eV": 3.38, "work_of_separation_J_per_m2": 3.05, "shortest_distance_across_A": 2.22, "interface_dipole_eV": -0.15}, "standard_errors": {}, "definitions": {"electron_barrier_eV": "The substrate's conduction edge less the Fermi level.", "hole_barrier_eV": "The Fermi level less the substrate's valence edge.", "work_of_separation_J_per_m2": "The energy to part the interface into two relaxed slabs, with the film still strained.", "shortest_distance_across_A": "The shortest distance between an atom of the substrate and one of the film.", "interface_dipole_eV": "How far joining raises the film's levels against the substrate's, from where a common vacuum level puts them."}, "search": ["the learned potential PET-MAD, with D3's dispersion, relaxed 32 placings of 2 pairs of endings, and has a work of separation of 3.20 J/m² for this one", "Si₂N₂O ends, before relaxing and in one cell of its face, in Si₂N₂, O at 0.5 Å, O at 0.9 Å, Si₂N₂ at 1.3 Å", "ZrRu ends, before relaxing and in one cell of its face, in ZrRu, ZrRu at 2.3 Å"], "other_endings": ["in the same DFT with Si₂N₂O ending in O, Si₂N₂ at 0.4 Å, Si₂N₂ at 1.9 Å, O at 2.3 Å, which ranks 0.31 J/m² behind: electron barrier 3.87 eV, hole barrier 2.78 eV, dipole −0.25 eV and work of separation 2.94 J/m², with a bare ionisation energy of 7.41 eV for Si₂N₂O and Zr–O nearest across (its joined cell's furthest atom, of Zr, moved 0.46 Å)"], "bonding": "shortest distance across 2.22 Å (Ru–N, the film's atom first); contacts within 1.17 times their covalent radii and 0.7 Å of both atoms' shortest: Ru–N 4.6 per nm² at 2.22–2.24 Å, Zr–O 5.8 per nm² at 2.29–2.55 Å, Ru–Si 4.6 per nm² at 2.32–2.39 Å, Zr–N 4.6 per nm² at 2.42–2.56 Å, Zr–Si 7.0 per nm² at 2.75–3.00 Å", "structure": {"cell_A": [[0.0, 8.874, 0.0], [-9.698, 0.0, 0.0], [0.0, 0.0, 43.2]], "symbols": "N N Si Si O O Si Si N N N N Si Si O O Si Si N N N N Si Si O O Si Si N N N N Si Si O O Si Si N N N N Si Si O O Si Si N N N N Si Si O O Si Si N N N N Si Si O O Si Si N N N N Si Si O O Si Si N N N N Si Si O O Si Si N N N N Si Si O O Si Si N N N N Si Si O O Si Si N N N N Si Si O O Si Si N N N N Si Si O O Si Si N N N N Si Si O O Si Si N N Zr Ru Zr Ru Zr Ru Zr Ru Zr Ru Zr Ru Zr Ru Zr Ru Zr Ru Zr Ru Zr Ru Zr Ru Zr Ru Zr Ru Zr Ru Zr Ru Zr Ru Zr Ru Zr Ru Zr Ru Zr Ru Zr Ru Zr Ru Zr Ru Zr Ru Zr Ru Zr Ru Zr Ru Zr Ru Zr Ru", "substrate_atoms": 140, "positions_from_the_learned_potential_A": [[-1.7, 6.3, 7.01], [-1.7, 2.57, 7.01], [-0.2, 5.89, 7.37], [-0.2, 2.98, 7.37], [-4.43, 4.44, 7.0], [-2.32, 0.0, 7.9], [-2.41, 7.27, 8.17], [-2.41, 1.61, 8.18], [-4.08, 6.82, 8.39], [-4.08, 2.06, 8.39], [-1.68, 1.9, 9.76], [-1.68, 6.98, 9.76], [-0.0, 1.57, 9.89], [-0.0, 7.3, 9.88], [-4.54, 8.87, 10.13], [-2.18, 4.44, 10.63], [-2.42, 2.86, 10.97], [-2.42, 6.02, 10.97], [-4.1, 2.5, 11.13], [-4.1, 6.38, 11.13], [-1.68, 6.37, 12.49], [-1.68, 2.51, 12.49], [-0.0, 6.0, 12.64], [-0.0, 2.87, 12.64], [-4.59, 4.44, 12.98], [-2.17, 0.0, 13.38], [-2.43, 7.31, 13.72], [-2.43, 1.57, 13.72], [-4.1, 6.94, 13.87], [-4.1, 1.93, 13.87], [-1.68, 1.93, 15.23], [-1.68, 6.94, 15.23], [-0.0, 1.57, 15.38], [-0.0, 7.31, 15.38], [-4.59, 0.0, 15.72], [-2.17, 4.44, 16.13], [-2.43, 2.87, 16.47], [-2.43, 6.0, 16.47], [-4.1, 2.51, 16.61], [-4.1, 6.37, 16.61], [-1.68, 6.37, 17.98], [-1.68, 2.51, 17.98], [-0.0, 6.0, 18.13], [-0.0, 2.87, 18.13], [-4.59, 4.44, 18.47], [-2.17, 0.0, 18.87], [-2.43, 7.31, 19.21], [-2.43, 1.57, 19.21], [-4.1, 6.94, 19.36], [-4.1, 1.93, 19.36], [-1.68, 1.91, 20.74], [-1.68, 6.96, 20.74], [-0.0, 1.57, 20.87], [-0.0, 7.31, 20.87], [-4.58, 8.87, 21.24], [-2.12, 4.44, 21.61], [-2.42, 2.88, 21.95], [-2.42, 5.99, 21.95], [-4.1, 2.58, 22.07], [-4.1, 6.29, 22.07], [-1.67, 6.32, 23.49], [-1.67, 2.56, 23.49], [-9.67, 6.06, 23.64], [-9.67, 2.82, 23.64], [-4.65, 4.44, 24.15], [-1.98, 0.0, 24.62], [-2.4, 7.24, 24.76], [-2.4, 1.64, 24.76], [-4.13, 7.17, 24.7], [-4.13, 1.71, 24.71], [-6.55, 6.3, 7.01], [-6.55, 2.57, 7.01], [-5.05, 5.89, 7.37], [-5.05, 2.98, 7.37], [-9.28, 4.44, 7.0], [-7.17, 0.0, 7.9], [-7.26, 7.27, 8.17], [-7.26, 1.61, 8.18], [-8.93, 6.82, 8.39], [-8.93, 2.06, 8.39], [-6.53, 1.9, 9.76], [-6.53, 6.98, 9.76], [-4.85, 1.57, 9.89], [-4.85, 7.3, 9.88], [-9.39, 8.87, 10.13], [-7.03, 4.44, 10.63], [-7.27, 2.86, 10.97], [-7.27, 6.02, 10.97], [-8.95, 2.5, 11.13], [-8.95, 6.38, 11.13], [-6.52, 6.37, 12.49], [-6.52, 2.51, 12.49], [-4.85, 6.0, 12.64], [-4.85, 2.87, 12.64], [-9.44, 4.44, 12.98], [-7.02, 0.0, 13.38], [-7.27, 7.31, 13.72], [-7.27, 1.57, 13.72], [-8.95, 6.94, 13.87], [-8.95, 1.93, 13.87], [-6.52, 1.93, 15.23], [-6.52, 6.94, 15.23], [-4.85, 1.57, 15.38], [-4.85, 7.31, 15.38], [-9.44, 0.0, 15.72], [-7.02, 4.44, 16.13], [-7.27, 2.87, 16.47], [-7.27, 6.0, 16.47], [-8.95, 2.51, 16.61], [-8.95, 6.37, 16.61], [-6.52, 6.37, 17.98], [-6.52, 2.51, 17.98], [-4.85, 6.0, 18.13], [-4.85, 2.87, 18.13], [-9.44, 4.44, 18.47], [-7.02, 0.0, 18.87], [-7.27, 7.31, 19.21], [-7.27, 1.57, 19.21], [-8.95, 6.94, 19.36], [-8.95, 1.93, 19.36], [-6.52, 1.91, 20.72], [-6.52, 6.96, 20.72], [-4.85, 1.57, 20.87], [-4.85, 7.3, 20.87], [-9.44, 0.0, 21.22], [-7.03, 4.44, 21.55], [-7.28, 2.88, 21.91], [-7.28, 5.99, 21.92], [-8.96, 2.55, 22.08], [-8.96, 6.33, 22.08], [-6.51, 6.35, 23.41], [-6.52, 2.53, 23.41], [-4.84, 6.05, 23.62], [-4.84, 2.82, 23.61], [-9.33, 4.44, 24.06], [-6.92, 0.0, 24.53], [-7.22, 7.16, 24.76], [-7.22, 1.72, 24.76], [-8.96, 7.07, 24.79], [-8.96, 1.81, 24.79], [-8.37, 4.44, 36.2], [-0.28, 6.66, 35.91], [-8.37, 6.66, 33.8], [-0.29, 4.44, 33.77], [-8.37, 4.44, 31.41], [-0.29, 6.66, 31.41], [-8.37, 6.64, 29.02], [-0.31, 4.44, 28.96], [-8.38, 4.44, 26.37], [-0.27, 6.63, 26.76], [-8.37, 0.0, 36.2], [-0.28, 2.22, 35.91], [-8.37, 2.22, 33.8], [-0.29, 0.0, 33.77], [-8.37, 0.0, 31.41], [-0.29, 2.22, 31.41], [-8.37, 2.24, 29.02], [-0.28, 0.0, 29.05], [-8.45, 0.0, 26.51], [-0.27, 2.25, 26.76], [-1.9, 4.44, 36.2], [-3.52, 6.66, 35.91], [-1.9, 6.66, 33.8], [-3.52, 4.44, 33.77], [-1.91, 4.44, 31.41], [-3.52, 6.66, 31.41], [-1.91, 6.62, 29.11], [-3.53, 4.44, 28.97], [-1.89, 4.44, 26.61], [-3.53, 6.64, 26.79], [-1.9, 0.0, 36.2], [-3.52, 2.22, 35.91], [-1.9, 2.22, 33.8], [-3.52, 0.0, 33.77], [-1.91, 0.0, 31.41], [-3.52, 2.22, 31.41], [-1.91, 2.26, 29.11], [-3.52, 0.0, 29.05], [-1.87, 0.0, 26.94], [-3.53, 2.24, 26.79], [-5.13, 4.44, 36.2], [-6.75, 6.66, 35.91], [-5.14, 6.66, 33.8], [-6.76, 4.44, 33.77], [-5.14, 4.44, 31.41], [-6.76, 6.66, 31.41], [-5.15, 6.7, 29.03], [-6.74, 4.44, 29.07], [-5.15, 4.44, 26.54], [-6.73, 6.59, 26.94], [-5.13, 0.0, 36.2], [-6.75, 2.22, 35.91], [-5.14, 2.22, 33.8], [-6.76, 0.0, 33.77], [-5.14, 0.0, 31.41], [-6.76, 2.22, 31.41], [-5.15, 2.18, 29.03], [-6.78, 0.0, 29.03], [-5.12, 0.0, 26.13], [-6.73, 2.29, 26.94]], "relaxed_positions_A": [[-1.7, 6.3, 7.01], [-1.7, 2.57, 7.01], [-0.2, 5.89, 7.37], [-0.2, 2.98, 7.37], [-4.43, 4.44, 7.0], [-2.32, 0.0, 7.9], [-2.41, 7.27, 8.17], [-2.41, 1.61, 8.18], [-4.08, 6.82, 8.39], [-4.08, 2.06, 8.39], [-1.68, 1.9, 9.76], [-1.68, 6.98, 9.76], [-0.0, 1.57, 9.89], [-0.0, 7.3, 9.88], [-4.54, 8.87, 10.13], [-2.18, 4.44, 10.63], [-2.42, 2.86, 10.97], [-2.42, 6.02, 10.97], [-4.1, 2.5, 11.13], [-4.1, 6.38, 11.13], [-1.68, 6.37, 12.49], [-1.68, 2.51, 12.49], [-0.0, 6.0, 12.64], [-0.0, 2.87, 12.64], [-4.59, 4.44, 12.98], [-2.17, 0.0, 13.38], [-2.43, 7.31, 13.72], [-2.43, 1.57, 13.72], [-4.1, 6.94, 13.87], [-4.1, 1.93, 13.87], [-1.68, 1.93, 15.23], [-1.68, 6.94, 15.23], [-0.0, 1.57, 15.38], [-0.0, 7.31, 15.38], [-4.59, 0.0, 15.72], [-2.17, 4.44, 16.13], [-2.43, 2.87, 16.47], [-2.43, 6.0, 16.47], [-4.1, 2.51, 16.61], [-4.1, 6.37, 16.61], [-1.68, 6.37, 17.98], [-1.68, 2.51, 17.98], [-0.0, 6.0, 18.13], [-0.0, 2.87, 18.13], [-4.59, 4.44, 18.47], [-2.17, 0.0, 18.87], [-2.43, 7.31, 19.21], [-2.43, 1.57, 19.21], [-4.1, 6.94, 19.36], [-4.1, 1.93, 19.36], [-1.68, 1.92, 20.74], [-1.68, 6.96, 20.74], [-0.0, 1.57, 20.87], [0.0, 7.31, 20.87], [-4.57, 8.87, 21.24], [-2.11, 4.44, 21.61], [-2.41, 2.88, 21.96], [-2.41, 5.99, 21.96], [-4.1, 2.58, 22.08], [-4.1, 6.29, 22.08], [-1.67, 6.32, 23.5], [-1.67, 2.55, 23.5], [-9.66, 6.05, 23.65], [-9.66, 2.82, 23.65], [-4.65, 4.44, 24.15], [-2.0, 0.0, 24.66], [-2.4, 7.22, 24.8], [-2.41, 1.65, 24.8], [-4.14, 7.15, 24.72], [-4.14, 1.73, 24.72], [-6.55, 6.3, 7.01], [-6.55, 2.57, 7.01], [-5.05, 5.89, 7.37], [-5.05, 2.98, 7.37], [-9.28, 4.44, 7.0], [-7.17, 0.0, 7.9], [-7.26, 7.27, 8.17], [-7.26, 1.61, 8.18], [-8.93, 6.82, 8.39], [-8.93, 2.06, 8.39], [-6.53, 1.9, 9.76], [-6.53, 6.98, 9.76], [-4.85, 1.57, 9.89], [-4.85, 7.3, 9.88], [-9.39, 8.87, 10.13], [-7.03, 4.44, 10.63], [-7.27, 2.86, 10.97], [-7.27, 6.02, 10.97], [-8.95, 2.5, 11.13], [-8.95, 6.38, 11.13], [-6.52, 6.37, 12.49], [-6.52, 2.51, 12.49], [-4.85, 6.0, 12.64], [-4.85, 2.87, 12.64], [-9.44, 4.44, 12.98], [-7.02, 0.0, 13.38], [-7.27, 7.31, 13.72], [-7.27, 1.57, 13.72], [-8.95, 6.94, 13.87], [-8.95, 1.93, 13.87], [-6.52, 1.93, 15.23], [-6.52, 6.94, 15.23], [-4.85, 1.57, 15.38], [-4.85, 7.31, 15.38], [-9.44, 0.0, 15.72], [-7.02, 4.44, 16.13], [-7.27, 2.87, 16.47], [-7.27, 6.0, 16.47], [-8.95, 2.51, 16.61], [-8.95, 6.37, 16.61], [-6.52, 6.37, 17.98], [-6.52, 2.51, 17.98], [-4.85, 6.0, 18.13], [-4.85, 2.87, 18.13], [-9.44, 4.44, 18.47], [-7.02, 0.0, 18.87], [-7.27, 7.31, 19.21], [-7.27, 1.57, 19.21], [-8.95, 6.94, 19.36], [-8.95, 1.93, 19.36], [-6.52, 1.92, 20.72], [-6.52, 6.96, 20.72], [-4.84, 1.57, 20.88], [-4.84, 7.3, 20.88], [-9.43, 0.0, 21.22], [-7.03, 4.44, 21.54], [-7.28, 2.88, 21.92], [-7.28, 5.99, 21.92], [-8.96, 2.54, 22.09], [-8.96, 6.33, 22.09], [-6.51, 6.35, 23.41], [-6.51, 2.53, 23.41], [-4.84, 6.05, 23.62], [-4.84, 2.83, 23.61], [-9.31, 4.44, 24.06], [-6.91, 0.0, 24.49], [-7.21, 7.16, 24.78], [-7.21, 1.72, 24.78], [-8.94, 7.03, 24.83], [-8.94, 1.85, 24.83], [-8.37, 4.44, 36.23], [-0.29, 6.65, 35.94], [-8.37, 6.66, 33.83], [-0.29, 4.44, 33.79], [-8.38, 4.44, 31.43], [-0.29, 6.66, 31.43], [-8.37, 6.64, 29.06], [-0.31, 4.44, 29.02], [-8.39, 4.44, 26.37], [-0.27, 6.63, 26.78], [-8.37, 0.0, 36.23], [-0.29, 2.22, 35.94], [-8.37, 2.22, 33.83], [-0.29, -0.0, 33.79], [-8.38, 0.0, 31.43], [-0.29, 2.22, 31.43], [-8.37, 2.24, 29.06], [-0.28, 0.0, 29.09], [-8.45, 0.0, 26.53], [-0.27, 2.24, 26.78], [-1.9, 4.44, 36.23], [-3.52, 6.65, 35.94], [-1.91, 6.66, 33.83], [-3.53, 4.44, 33.79], [-1.91, 4.44, 31.43], [-3.53, 6.66, 31.43], [-1.92, 6.62, 29.15], [-3.53, 4.44, 29.04], [-1.91, 4.44, 26.68], [-3.57, 6.64, 26.81], [-1.9, 0.0, 36.23], [-3.52, 2.22, 35.94], [-1.91, 2.22, 33.83], [-3.53, -0.0, 33.79], [-1.91, 0.0, 31.43], [-3.53, 2.22, 31.43], [-1.92, 2.26, 29.15], [-3.51, 0.0, 29.12], [-1.87, 0.0, 26.95], [-3.57, 2.24, 26.81], [-5.14, 4.44, 36.23], [-6.75, 6.65, 35.94], [-5.14, 6.66, 33.83], [-6.76, 4.44, 33.79], [-5.14, 4.44, 31.43], [-6.76, 6.66, 31.43], [-5.15, 6.7, 29.07], [-6.74, 4.44, 29.13], [-5.17, 4.44, 26.55], [-6.72, 6.57, 26.97], [-5.14, 0.0, 36.23], [-6.75, 2.22, 35.94], [-5.14, 2.22, 33.83], [-6.76, -0.0, 33.79], [-5.14, 0.0, 31.43], [-6.76, 2.22, 31.43], [-5.15, 2.17, 29.07], [-6.79, 0.0, 29.1], [-5.13, 0.0, 26.1], [-6.73, 2.31, 26.97]], "largest_force_eV_per_A": 0.036}, "run_times": ["structure search with the learned potential PET-MAD and D3 (200 atoms): 642 s on 16 vCPUs (AMD EPYC).", "r²SCAN+rVV10 potentials and edges of a bulk crystal in our DFT code (10 atoms): 12 s on 16 vCPUs (AMD EPYC).", "HSE06 band edges of a bulk crystal in our DFT code (10 atoms): 7 s on 16 vCPUs (AMD EPYC).", "r²SCAN+rVV10 relaxation of a slab in our DFT code, 5 runs (60 to 200 atoms): 65 to 388 s each on 16 vCPUs (AMD EPYC, Intel Xeon).", "r²SCAN+rVV10 single point of a slab in our DFT code, 5 runs (60 to 200 atoms): 58 to 472 s each on 16 vCPUs (AMD EPYC)."]}